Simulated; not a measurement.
{"material": "P2₁2₁2₁ Ag₂GeO₃(001) on Pm-3m CsCl(110)", "family": "junctions of semiconductors and insulators", "design": {"substrate": "CsCl", "film": "Ag2GeO3", "fit": 1}, "method": "One abrupt interface between two stoichiometric slabs in vacuum, at 0 K, with the film strained to the substrate. Indices are on the axes of each space group's standard setting. Each crystal was relaxed beforehand in r²SCAN+rVV10 in VASP. The learned potential PET-MAD ranked its faces and endings, and with D3 chose the arrangement, and but for magnetic metals and some other magnets set the film's thinning and inner displacements and each slab's far face, which DFT holds as they are. r²SCAN+rVV10 in our DFT code (PAW, 480 eV, dipole correction) relaxed up to 6 Å on each side of the interface, and the same atoms of each slab alone, for up to three pairs of endings. The values are those of the pair with the highest work of separation less the cost of its two cuts, which is the potential's less what the bare slabs gain in DFT. Band edges are those of the unstrained bulk crystals in HSE06, plus any spin–orbit shift from r²SCAN in VASP, lined up by the atoms' potentials in each slab's middle, and followed to the interface along any field there.", "check_against_measurements": {"summary": "The valence offsets were compared with published measurements on 103 pairs, whatever face was measured, and the conduction offsets on 40, many of them derived from measured gaps. They were 0.91 and 0.93 eV off (root mean square). Half of the valence offsets were within 0.38 eV, but 19 missed by over 1 eV, and the worst by 3.9 eV. Sorted afterwards, those with a face that is said to be made neutral by a partly filled plane, or with a warning of a field, did no better than predicting no change, and those with a gap of over 6 eV were about 1.2 eV off. The work and the dipole are unchecked. About a fifth of the library was added after this comparison: most of its magnets, ordered alloys and semimetals, every crystal of over 24 atoms, and those with Pr, Nd or a noble gas.", "properties": {"valence offset": {"bar": "missed, with a mean error in a change of 0.92 eV, against a bar of 0.35 and 1.76 for predicting no change", "least_change_taken_as_resolved": "0.95 eV"}, "conduction offset": {"bar": "missed, with a mean error in a change of 0.70 eV, against a bar of 0.35 and 1.42 for predicting no change", "least_change_taken_as_resolved": "0.95 eV"}}}, "warnings": ["Nothing tests how far the two crystals would react in time, or whether this interface could be grown. Other faces, endings or oxygen contents can give very different values."], "caution": "Some of these results are doubtful; see the notes after them.", "substrate": {"formula": "CsCl", "space_group": "Pm-3m", "lattice_lengths_A": [4.092, 4.092, 4.092], "face": "(110)", "cells_in_the_ending": 1, "outer_planes_before_relaxing": "CsCl, CsCl at 2.9 Å", "on_the_relaxed_bare_face": "each element's outermost atom lies at a depth of 0.0 Å for Cs and 0.0 Å for Cl", "hse06_gap_eV": 6.59, "r2scan_rvv10_gap_without_spin_orbit_coupling_eV": 5.82, "spin_orbit_coupling_included": true, "bare_ionisation_energy_eV": 6.47, "bare_electron_affinity_eV": -0.12}, "film": {"formula": "Ag2GeO3", "space_group": "P2_12_12_1", "lattice_lengths_A": [4.652, 6.931, 10.489], "face": "(001)", "cells_in_the_ending": 1, "outer_planes_before_relaxing": "AgO, Ag at 1.1 Å, GeO₂ at 1.8 Å, GeO₂ at 2.9 Å", "on_the_relaxed_bare_face": "each element's outermost atom lies at a depth of 0.0 Å for O, 0.5 Å for Ag and 1.5 Å for Ge", "note": "The lattice lengths are the unstrained crystal's, and the bare levels the strained film's.", "hse06_gap_eV": 1.24, "r2scan_rvv10_gap_without_spin_orbit_coupling_eV": 0.4, "spin_orbit_coupling_included": true, "bare_ionisation_energy_eV": 6.62, "bare_electron_affinity_eV": 5.38}, "fit": "3 cells of Ag₂GeO₃(001) on 4 of CsCl(110), with [110] along [001], in 94.7 Å² and 236 atoms; the film is strained by +1.6% and −3.6% in the plane and +1.1% along its normal", "values": {"valence_offset_eV": 1.94, "conduction_offset_eV": -3.41, "work_of_separation_J_per_m2": 0.75, "shortest_distance_across_A": 2.48, "interface_dipole_eV": 2.08, "alignment": "straddling (type I), with the lower conduction edge in Ag₂GeO₃ and the higher valence edge in Ag₂GeO₃"}, "standard_errors": {}, "definitions": {"valence_offset_eV": "The film's valence edge less the substrate's.", "conduction_offset_eV": "The film's conduction edge less the substrate's.", "work_of_separation_J_per_m2": "The energy to part the interface into two relaxed slabs, with the film still strained.", "shortest_distance_across_A": "The shortest distance between an atom of the substrate and one of the film.", "interface_dipole_eV": "How far joining raises the film's levels against the substrate's, from where a common vacuum level puts them."}, "search": ["the learned potential PET-MAD, with D3's dispersion, relaxed 32 placings, and has a work of separation of 0.72 J/m² for this one", "CsCl ends, before relaxing and in one cell of its face, in CsCl, CsCl at 2.9 Å", "Ag₂GeO₃ ends, before relaxing and in one cell of its face, in AgO, Ag at 1.1 Å, GeO₂ at 1.8 Å, GeO₂ at 2.9 Å", "Ag₂GeO₃ is chiral, and the search may have laid it in either hand"], "other_endings": [], "bonding": "shortest distance across 2.48 Å (Ag–Cl, the film's atom first); contacts within 1.17 times their covalent radii and 0.7 Å of both atoms' shortest: Ag–Cl 5.3 per nm² at 2.48–2.84 Å, O–Cs 6.3 per nm² at 2.83–3.19 Å, Ag–Cs 1.1 per nm² at 3.44 Å", "structure": {"cell_A": [[8.185, 0.0, 0.0], [0.0, 11.575, 0.0], [0.0, 0.0, 60.48]], "symbols": "Cs Cl Cs Cl Cs Cl Cs Cl Cs Cl Cs Cl Cs Cl Cs Cl Cs Cl Cs Cl Cs Cl Cs Cl Cs Cl Cs Cl Cs Cl Cs Cl Cs Cl Cs Cl Cs Cl Cs Cl Cs Cl Cs Cl Cs Cl Cs Cl Cs Cl Cs Cl Cs Cl Cs Cl Ag O Ag Ge O O O O Ge Ag O Ag Ag O Ag Ge O O O O Ge Ag O Ag Ag O Ag Ge O O O O Ge Ag O Ag Ag O Ag Ge O O O O Ge Ag O Ag Ag O Ag Ge O O O O Ge Ag O Ag Ag O Ag Ge O O O O Ge Ag O Ag Ag O Ag Ge O O O O Ge Ag O Ag Ag O Ag Ge O O O O Ge Ag O Ag Ag O Ag Ge O O O O Ge Ag O Ag Ag O Ag Ge O O O O Ge Ag O Ag Ag O Ag Ge O O O O Ge Ag O Ag Ag O Ag Ge O O O O Ge Ag O Ag Ag O Ag Ge O O O O Ge Ag O Ag Ag O Ag Ge O O O O Ge Ag O Ag Ag O Ag Ge O O O O Ge Ag O Ag", "substrate_atoms": 56, "positions_from_the_learned_potential_A": [[0.0, 5.79, 7.52], [2.05, 2.89, 7.54], [0.01, 2.9, 10.41], [2.04, 5.79, 10.39], [0.0, 0.0, 13.32], [2.05, 2.89, 13.32], [0.0, 2.89, 16.21], [2.05, 0.0, 16.21], [0.0, 0.0, 19.11], [2.05, 2.89, 19.11], [8.16, 2.94, 22.01], [2.09, 11.55, 21.91], [0.11, 11.42, 24.57], [1.94, 2.92, 24.75], [0.0, 11.57, 7.52], [2.05, 8.68, 7.54], [0.01, 8.69, 10.41], [2.04, 0.0, 10.39], [0.0, 5.79, 13.32], [2.05, 8.68, 13.32], [0.0, 8.68, 16.21], [2.05, 5.79, 16.21], [0.0, 5.79, 19.11], [2.05, 8.68, 19.11], [8.14, 8.63, 21.9], [2.04, 5.82, 22.07], [0.17, 6.08, 25.32], [2.57, 8.47, 25.49], [4.1, 5.79, 7.52], [6.14, 2.89, 7.54], [4.1, 2.9, 10.41], [6.14, 5.79, 10.39], [4.09, 0.0, 13.32], [6.14, 2.89, 13.32], [4.09, 2.89, 16.21], [6.14, 0.0, 16.21], [4.09, 0.0, 19.11], [6.14, 2.89, 19.11], [4.06, 2.87, 22.05], [6.12, 0.07, 21.91], [3.88, 0.18, 25.8], [6.53, 2.57, 25.69], [4.1, 11.57, 7.52], [6.14, 8.68, 7.54], [4.1, 8.69, 10.41], [6.14, 0.0, 10.39], [4.09, 5.79, 13.32], [6.14, 8.68, 13.32], [4.09, 8.68, 16.21], [6.14, 5.79, 16.21], [4.09, 5.79, 19.11], [6.14, 8.68, 19.11], [4.06, 8.71, 22.15], [6.17, 5.75, 22.11], [4.53, 5.59, 25.23], [6.19, 8.97, 24.7], [3.39, 8.59, 52.33], [6.8, 4.5, 52.96], [3.21, 5.8, 51.7], [6.11, 4.08, 51.47], [7.06, 7.72, 51.45], [4.04, 10.32, 50.81], [4.44, 7.32, 50.53], [6.41, 5.23, 50.11], [6.08, 6.97, 50.14], [3.41, 9.11, 49.21], [6.51, 7.53, 48.52], [3.34, 5.85, 48.28], [0.48, 7.68, 47.84], [2.73, 7.91, 47.6], [5.67, 6.41, 46.73], [3.14, 8.6, 46.04], [4.93, 8.77, 46.01], [7.87, 6.26, 45.76], [4.8, 5.6, 44.95], [2.66, 7.46, 44.75], [5.83, 9.59, 44.7], [0.19, 7.38, 44.02], [5.27, 9.0, 43.15], [5.74, 6.79, 42.98], [3.12, 8.85, 42.46], [6.34, 4.68, 42.3], [3.4, 6.18, 41.42], [5.93, 3.99, 40.74], [6.87, 7.67, 40.71], [3.93, 10.18, 40.46], [4.28, 6.99, 39.65], [6.41, 5.12, 39.45], [5.97, 6.86, 39.4], [3.42, 9.06, 38.72], [6.52, 7.45, 37.85], [3.33, 5.81, 37.67], [0.5, 7.6, 37.17], [2.73, 7.91, 36.99], [5.67, 6.41, 36.12], [3.14, 8.6, 35.43], [4.93, 8.77, 35.4], [7.87, 6.26, 35.16], [4.8, 5.6, 34.34], [2.66, 7.46, 34.15], [5.83, 9.59, 34.1], [0.19, 7.38, 33.41], [5.31, 9.05, 32.51], [5.78, 6.86, 32.38], [3.14, 8.92, 31.79], [6.33, 4.75, 31.75], [3.42, 6.2, 30.97], [5.85, 3.91, 30.3], [6.9, 7.67, 30.02], [3.95, 10.09, 29.61], [4.29, 7.1, 29.24], [6.27, 5.01, 28.96], [5.93, 6.77, 28.8], [3.35, 8.79, 27.85], [6.38, 7.12, 27.19], [2.65, 5.71, 28.14], [6.12, 0.88, 52.33], [1.34, 8.36, 52.96], [5.94, 9.66, 51.7], [0.65, 7.93, 51.47], [1.6, 0.0, 51.45], [6.77, 2.6, 50.81], [7.17, 11.18, 50.53], [0.95, 9.09, 50.11], [0.62, 10.83, 50.14], [6.14, 1.39, 49.21], [1.05, 11.39, 48.52], [6.07, 9.71, 48.28], [3.2, 11.54, 47.84], [5.46, 0.19, 47.6], [0.21, 10.27, 46.73], [5.87, 0.88, 46.04], [7.66, 1.05, 46.01], [2.41, 10.12, 45.76], [7.53, 9.46, 44.95], [5.39, 11.32, 44.75], [0.37, 1.87, 44.7], [2.92, 11.24, 44.02], [8.0, 1.29, 43.15], [0.28, 10.64, 42.98], [5.84, 1.13, 42.46], [0.89, 8.54, 42.3], [6.13, 10.03, 41.42], [0.47, 7.85, 40.74], [1.42, 11.53, 40.71], [6.66, 2.47, 40.46], [7.0, 10.85, 39.65], [0.95, 8.98, 39.45], [0.52, 10.72, 39.4], [6.15, 1.34, 38.72], [1.07, 11.31, 37.85], [6.05, 9.66, 37.67], [3.23, 11.46, 37.17], [5.46, 0.19, 36.99], [0.21, 10.27, 36.12], [5.87, 0.88, 35.43], [7.66, 1.05, 35.4], [2.41, 10.12, 35.16], [7.53, 9.46, 34.34], [5.39, 11.32, 34.15], [0.37, 1.87, 34.1], [2.92, 11.24, 33.41], [7.99, 1.18, 32.61], [0.31, 10.58, 32.25], [5.79, 1.05, 31.9], [0.9, 8.5, 31.59], [6.13, 10.06, 30.63], [0.49, 7.9, 29.99], [1.46, 11.5, 29.97], [6.64, 2.4, 30.06], [7.04, 10.94, 28.75], [0.94, 9.02, 28.69], [0.6, 10.79, 28.56], [6.48, 1.53, 28.0], [1.24, 11.49, 27.14], [6.28, 9.4, 27.27], [0.67, 4.73, 52.33], [4.07, 0.64, 52.96], [0.49, 1.94, 51.7], [3.38, 0.22, 51.47], [4.33, 3.86, 51.45], [1.31, 6.46, 50.81], [1.72, 3.46, 50.53], [3.68, 1.37, 50.11], [3.35, 3.11, 50.14], [0.68, 5.25, 49.21], [3.78, 3.68, 48.52], [0.61, 1.99, 48.28], [5.93, 3.82, 47.84], [8.18, 4.05, 47.6], [2.94, 2.55, 46.73], [0.42, 4.74, 46.04], [2.2, 4.91, 46.01], [5.14, 2.41, 45.76], [2.07, 1.74, 44.95], [8.12, 3.6, 44.75], [3.1, 5.73, 44.7], [5.65, 3.53, 44.02], [2.54, 5.14, 43.15], [3.01, 2.93, 42.98], [0.39, 4.99, 42.46], [3.62, 0.82, 42.3], [0.67, 2.32, 41.42], [3.2, 0.13, 40.74], [4.14, 3.81, 40.71], [1.2, 6.32, 40.46], [1.55, 3.13, 39.65], [3.68, 1.26, 39.45], [3.25, 3.0, 39.4], [0.69, 5.2, 38.72], [3.8, 3.59, 37.85], [0.6, 1.95, 37.67], [5.95, 3.74, 37.17], [8.18, 4.05, 36.99], [2.94, 2.55, 36.12], [0.42, 4.74, 35.43], [2.2, 4.91, 35.4], [5.14, 2.41, 35.16], [2.07, 1.74, 34.34], [8.12, 3.6, 34.15], [3.1, 5.73, 34.1], [5.65, 3.53, 33.41], [2.52, 5.1, 32.58], [3.07, 2.82, 32.42], [0.38, 4.96, 31.88], [3.6, 0.67, 31.57], [0.72, 2.19, 30.94], [3.25, 0.05, 29.96], [4.08, 3.69, 30.26], [1.21, 6.37, 29.68], [1.63, 2.85, 29.12], [3.87, 1.24, 28.74], [3.34, 2.95, 28.79], [0.2, 4.42, 28.72], [3.66, 3.91, 27.41], [0.85, 2.23, 26.98]], "relaxed_positions_A": [[0.0, 5.79, 7.52], [2.05, 2.89, 7.54], [0.01, 2.9, 10.41], [2.04, 5.79, 10.39], [0.0, 0.0, 13.32], [2.05, 2.89, 13.32], [0.0, 2.89, 16.21], [2.05, 0.0, 16.21], [0.0, 0.0, 19.11], [2.05, 2.89, 19.11], [8.18, 2.94, 21.98], [2.1, 11.54, 21.94], [0.09, 11.42, 24.57], [1.94, 2.95, 24.76], [0.0, 11.57, 7.52], [2.05, 8.68, 7.54], [0.01, 8.69, 10.41], [2.04, 0.0, 10.39], [0.0, 5.79, 13.32], [2.05, 8.68, 13.32], [0.0, 8.68, 16.21], [2.05, 5.79, 16.21], [0.0, 5.79, 19.11], [2.05, 8.68, 19.11], [8.15, 8.63, 21.89], [2.05, 5.84, 22.09], [0.16, 6.06, 25.27], [2.54, 8.47, 25.53], [4.1, 5.79, 7.52], [6.14, 2.89, 7.54], [4.1, 2.9, 10.41], [6.14, 5.79, 10.39], [4.09, 0.0, 13.32], [6.14, 2.89, 13.32], [4.09, 2.89, 16.21], [6.14, 0.0, 16.21], [4.09, 0.0, 19.11], [6.14, 2.89, 19.11], [4.06, 2.87, 22.02], [6.12, 0.08, 21.93], [3.87, 0.18, 25.72], [6.51, 2.57, 25.71], [4.1, 11.57, 7.52], [6.14, 8.68, 7.54], [4.1, 8.69, 10.41], [6.14, 0.0, 10.39], [4.09, 5.79, 13.32], [6.14, 8.68, 13.32], [4.09, 8.68, 16.21], [6.14, 5.79, 16.21], [4.09, 5.79, 19.11], [6.14, 8.68, 19.11], [4.07, 8.71, 22.12], [6.18, 5.74, 22.14], [4.5, 5.59, 25.21], [6.15, 8.98, 24.73], [3.39, 8.6, 52.31], [6.8, 4.51, 52.94], [3.21, 5.81, 51.68], [6.11, 4.09, 51.45], [7.05, 7.73, 51.43], [4.04, 10.33, 50.79], [4.44, 7.33, 50.51], [6.41, 5.24, 50.09], [6.08, 6.98, 50.12], [3.41, 9.12, 49.19], [6.51, 7.54, 48.5], [3.34, 5.86, 48.26], [0.47, 7.69, 47.81], [2.73, 7.92, 47.58], [5.67, 6.42, 46.71], [3.14, 8.61, 46.02], [4.93, 8.78, 45.99], [7.87, 6.27, 45.74], [4.8, 5.61, 44.93], [2.66, 7.47, 44.73], [5.83, 9.6, 44.68], [0.19, 7.39, 44.0], [5.27, 9.01, 43.13], [5.74, 6.79, 42.96], [3.11, 8.86, 42.44], [6.34, 4.69, 42.27], [3.4, 6.18, 41.4], [5.93, 4.0, 40.72], [6.87, 7.68, 40.69], [3.93, 10.19, 40.44], [4.27, 7.0, 39.63], [6.41, 5.13, 39.42], [5.97, 6.87, 39.38], [3.42, 9.07, 38.69], [6.52, 7.46, 37.83], [3.33, 5.81, 37.65], [0.5, 7.61, 37.14], [2.73, 7.92, 36.97], [5.67, 6.42, 36.1], [3.14, 8.61, 35.41], [4.93, 8.78, 35.38], [7.87, 6.27, 35.14], [4.8, 5.61, 34.32], [2.66, 7.47, 34.12], [5.83, 9.6, 34.08], [0.19, 7.39, 33.39], [5.32, 9.05, 32.49], [5.78, 6.85, 32.36], [3.15, 8.93, 31.73], [6.33, 4.74, 31.74], [3.41, 6.19, 30.94], [5.84, 3.91, 30.28], [6.89, 7.65, 30.04], [3.94, 10.09, 29.61], [4.29, 7.1, 29.23], [6.27, 5.01, 28.95], [5.93, 6.77, 28.79], [3.35, 8.81, 27.84], [6.4, 7.13, 27.19], [2.64, 5.74, 28.11], [6.12, 0.89, 52.31], [1.34, 8.37, 52.94], [5.94, 9.67, 51.68], [0.65, 7.94, 51.45], [1.6, 0.01, 51.43], [6.77, 2.61, 50.79], [7.17, 11.19, 50.51], [0.95, 9.1, 50.09], [0.62, 10.84, 50.12], [6.13, 1.4, 49.19], [1.05, 11.4, 48.5], [6.07, 9.72, 48.26], [3.2, 11.55, 47.81], [5.45, 0.2, 47.58], [0.21, 10.28, 46.71], [5.87, 0.89, 46.02], [7.65, 1.06, 45.99], [2.41, 10.13, 45.74], [7.53, 9.46, 44.93], [5.39, 11.33, 44.73], [0.37, 1.88, 44.68], [2.92, 11.25, 44.0], [8.0, 1.29, 43.13], [0.28, 10.65, 42.96], [5.84, 1.14, 42.44], [0.89, 8.55, 42.27], [6.13, 10.04, 41.4], [0.47, 7.86, 40.72], [1.42, 11.54, 40.69], [6.66, 2.48, 40.44], [7.0, 10.86, 39.63], [0.95, 8.99, 39.42], [0.52, 10.73, 39.38], [6.15, 1.35, 38.69], [1.07, 11.32, 37.83], [6.05, 9.67, 37.65], [3.22, 11.46, 37.14], [5.45, 0.2, 36.97], [0.21, 10.28, 36.1], [5.87, 0.89, 35.41], [7.65, 1.06, 35.38], [2.41, 10.13, 35.14], [7.53, 9.46, 34.32], [5.39, 11.33, 34.12], [0.37, 1.88, 34.08], [2.92, 11.25, 33.39], [7.99, 1.18, 32.58], [0.31, 10.58, 32.25], [5.81, 1.05, 31.87], [0.9, 8.5, 31.58], [6.13, 10.05, 30.61], [0.47, 7.89, 29.99], [1.46, 11.49, 29.98], [6.63, 2.4, 30.04], [7.04, 10.95, 28.77], [0.92, 9.01, 28.69], [0.6, 10.78, 28.57], [6.48, 1.55, 27.98], [1.24, 11.49, 27.15], [6.29, 9.41, 27.27], [0.66, 4.74, 52.31], [4.07, 0.65, 52.94], [0.48, 1.95, 51.68], [3.38, 0.23, 51.45], [4.33, 3.87, 51.43], [1.31, 6.47, 50.79], [1.72, 3.47, 50.51], [3.68, 1.38, 50.09], [3.35, 3.12, 50.12], [0.68, 5.26, 49.19], [3.78, 3.69, 48.5], [0.61, 2.0, 48.26], [5.93, 3.83, 47.81], [8.18, 4.06, 47.58], [2.94, 2.56, 46.71], [0.41, 4.75, 46.02], [2.2, 4.92, 45.99], [5.14, 2.41, 45.74], [2.07, 1.75, 44.93], [8.12, 3.61, 44.73], [3.1, 5.74, 44.68], [5.65, 3.54, 44.0], [2.54, 5.15, 43.13], [3.01, 2.94, 42.96], [0.39, 5.0, 42.44], [3.61, 0.83, 42.27], [0.67, 2.33, 41.4], [3.2, 0.14, 40.72], [4.14, 3.82, 40.69], [1.2, 6.33, 40.44], [1.55, 3.14, 39.63], [3.68, 1.27, 39.42], [3.24, 3.01, 39.38], [0.69, 5.21, 38.69], [3.79, 3.6, 37.83], [0.6, 1.96, 37.65], [5.95, 3.75, 37.14], [8.18, 4.06, 36.97], [2.94, 2.56, 36.1], [0.41, 4.75, 35.41], [2.2, 4.92, 35.38], [5.14, 2.41, 35.14], [2.07, 1.75, 34.32], [8.12, 3.61, 34.12], [3.1, 5.74, 34.08], [5.65, 3.54, 33.39], [2.53, 5.09, 32.56], [3.07, 2.81, 32.4], [0.39, 4.97, 31.84], [3.62, 0.67, 31.56], [0.71, 2.19, 30.91], [3.25, 0.05, 29.95], [4.08, 3.68, 30.26], [1.21, 6.35, 29.69], [1.63, 2.85, 29.11], [3.87, 1.24, 28.74], [3.34, 2.95, 28.78], [0.2, 4.42, 28.68], [3.68, 3.92, 27.42], [0.86, 2.21, 26.95]], "largest_force_eV_per_A": 0.077}, "notes_on_the_results": {"warnings": ["The joined cell has rearranged, moving an atom of Ag in Ag₂GeO₃ by 1.3 Å, and another search could end elsewhere.", "Alone, the slab of Ag₂GeO₃ has rearranged, moving an atom of O by 1.3 Å. Its bare levels are that slab's, and the work is measured against it."]}, "run_times": ["structure search with the learned potential PET-MAD and D3 (236 atoms): 623 s on 16 vCPUs (AMD EPYC).", "r²SCAN+rVV10 potentials and edges of a bulk crystal in our DFT code, 2 runs (2 to 24 atoms): 5 to 10 s each on 16 vCPUs (AMD EPYC).", "HSE06 band edges of a bulk crystal in our DFT code (2 atoms): 5 s on 16 vCPUs (AMD EPYC).", "HSE06 band edges of a bulk crystal in our DFT code (24 atoms): 21 s on 60 vCPUs (AMD EPYC).", "r²SCAN+rVV10 relaxation of a slab in our DFT code, 3 runs (56 to 236 atoms): 38 to 747 s each on 16 vCPUs (AMD EPYC, Intel Xeon).", "r²SCAN+rVV10 single point of a slab in our DFT code (236 atoms): 350 s on 60 vCPUs (Intel Xeon).", "r²SCAN+rVV10 single point of a slab in our DFT code, 2 runs (56 to 180 atoms): 32 to 291 s each on 16 vCPUs (AMD EPYC, Intel Xeon)."]}